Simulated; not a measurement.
{"what": "One Ar atom of 35 eV hits bare Si(100), with buckled dimers (p(2×2)), along the normal, as an ion from a plasma would", "aimed_at": "a point 0.1 Å from the middle of the widest gap between the top atoms", "series": "Other records change one of the energy, the projectile, the angle, the aim and the surface.", "method": "Born–Oppenheimer dynamics on r²SCAN forces from plane-wave PAW DFT in VASP, at a cutoff of 400 eV, with the PAW files Si_GW, H_GW and Ar_GW, the Γ point, Gaussian smearing of 0.08 eV and no dipole correction. Our script moved the atoms by velocity Verlet, with a varying time step. The slab was relaxed in r²SCAN, to forces of 0.04 eV/Å, and starts at rest, with no thermal or zero-point motion. The Ar arrives as a neutral atom with 35 eV far from the surface, and stands for an ion that has been neutralised on its way in. The atoms at the slab's back are on weak springs, with friction and a mass of at least 16 daltons, so that they take up the shock as a deep solid would. Atoms over 6.1 Å to the side of the first contact have a weaker friction, which takes up what would have spread sideways, unless the projectile has touched them or they're off their sites. Spin-polarised states are tried as atoms come loose. They're also tried every 70 steps while a bond is broken. If a trial's state is lower, and the atom or group that gains the moment is loose, that gets the difference back as motion, having been pulled back by too high a state. Otherwise the difference is lost. Whatever comes clear of the slab is taken out of the cell, and its energy is corrected for the rest of its way by calculating it and the slab apart. The run ends 60 fs after the last atom had 1 eV or was on its way out, or at a limit of time or steps. It goes on for up to 510 fs after the hardest collision while a halogen, or a projectile heavier than He, is driven in and most of the energy is potential, since it may then rebound. If a bond has changed, an atom other than H is over 2 Å from its place, or the slab has gained or lost an atom, it's then relaxed with its back held, which is a sudden quench.", "surface": "The slab was cut from the bulk crystal, with 7 atomic layers and an H-capped back. The lowest 2 layers and their H are held. The p(2×2) buckling stands in for the real face's closely related c(4×2). For this impact it was repeated sideways, to 2 times the area and thickened by 2.7 Å of its crystal. The cell is Si₁₄₄H₃₂, over 236 Å², and 11.9 Å thick. Here only 64 atoms count as its back, and the rest are free.", "known_errors": "This is one trajectory, and no yield or mean. The first collision changes smoothly with the aim and the energy, but what leaves and what damage stays can change wholly with a shift of a few tenths of an Å, as a real surface's vibrations would bring. The surface is undamaged, where one under a plasma is soon disordered. The electrons stay in their ground state, so an ion's neutralisation energy and any heating of the electrons are left out. Along the part of its path that lies no more than 1 Å outside the slab, Lindhard and Scharff's formula puts the projectile's loss to them at 1.3 eV (4% of its energy), which is only a rough guide for so slow an atom. The usual cells' sizes and frictions were tested with the learned potential NEP89 and a ZBL repulsion, on 780 impacts of Ar at 25 to 75 eV on 13 surfaces, against cells of about 800 to 1,500 atoms, which for the amorphous ones were wider but no deeper. The projectile's fate was the same in 97%, and the energy that it kept differed by a mean 0.4% of the impact's. Where either cell lost an atom off its top, both lost as many in about 70%. The counts of broken bonds differed by 28% of their mean. This sort of impact hasn't been checked against measurements.", "doubts": ["Some of these results are doubtful; see the notes after them."], "depths": "Depths count down from the host's top, which is the highest atom of its own elements in the slab at rest, outside any loose molecule, and are negative above that. Bonds are judged by distance.", "first_atoms_near_the_line_of_flight_in_r²SCAN": [{"atom": "Si", "depth_Å": 1.45, "off_the_line_by_Å": 2.0, "bonded_to": "4 Si", "its_shortest_bond_Å": 2.33}, {"atom": "Si", "depth_Å": 2.67, "off_the_line_by_Å": 0.1, "bonded_to": "4 Si", "its_shortest_bond_Å": 2.38}, {"atom": "Si", "depth_Å": 4.08, "off_the_line_by_Å": 1.83, "bonded_to": "4 Si", "its_shortest_bond_Å": 2.37}, {"atom": "Si", "depth_Å": 6.91, "off_the_line_by_Å": 1.85, "bonded_to": "4 Si", "its_shortest_bond_Å": 2.34}], "outcome_in_r²SCAN": "The Ar is reflected, and keeps 0.92 eV (2.6% of its energy). Knocked out through the back: Si. The impact reaches the slab's back, so the slab wasn't relaxed.", "the_trajectory_in_r²SCAN": {"fs": 702, "steps": 297, "the_projectile's_greatest_depth_Å": 3.38, "its_closest_approaches_Å": {"Si": 1.48}, "falls_to_a_lower_electronic_state": ["0.14 eV at 83 fs", "0.18 eV at 127 fs, of which 0.18 went back into motion", "0.10 eV at 555 fs"], "what_came_clear": [{"what": "Si", "through": "the back", "clear_after_fs": 139, "from_depths_Å": [8.3], "kinetic_energy_far_away_eV": 9.72, "degrees_from_the_normal": 6, "cost_of_the_rest_of_its_way_when_taken_out_eV": 0.11}, {"what": "Ar", "through": "the top", "clear_after_fs": 654, "kinetic_energy_far_away_eV": 0.92, "degrees_from_the_normal": 4, "turned_by_degrees": 176, "cost_of_the_rest_of_its_way_when_taken_out_eV": 0.03}], "greatest_kinetic_energy_of_one_of_the_slab's_atoms_eV": {"Si": {"in_the_trajectory": 22.44, "from_a_head-on_collision_of_two_free_atoms": 33.94}}, "where_the_energy_is_at_the_end_eV": {"the_motion_of_all_that_left": 10.64, "the_motion_of_all_that_stayed": 2.35, "potential_energy": 10.1, "taken_up_by_friction": 11.89, "lost_in_changes_of_electronic_state": 0.17, "lost_by_the_total's_error": -0.17}, "some_steps": {"columns": ["fs", "the projectile's depth, Å", "its kinetic energy, eV", "its nearest atom, Å", "the slab's kinetic energy, eV", "the potential energy, eV"], "rows": [[1.0, -2.17, 35.03, "Si 3.79", 0.0, -0.02], [6.0, -1.52, 34.98, "Si 3.46", 0.0, 0.05], [11.0, -0.87, 34.68, "Si 3.06", 0.0, 0.38], [16.1, -0.22, 33.51, "Si 2.61", 0.01, 1.56], [21.3, 0.43, 29.89, "Si 2.26", 0.12, 5.09], [26.9, 1.07, 21.91, "Si 1.68", 1.22, 11.95], [31.1, 1.43, 9.84, "Si 1.48", 7.49, 17.9], [38.8, 1.74, 1.28, "Si 1.97", 22.61, 11.18], [201.2, 3.36, 0.11, "Si 2.50", 4.4, 16.33], [369.2, 1.96, 0.2, "Si 3.01", 4.35, 13.11], [528.2, -0.25, 0.68, "Si 3.06", 3.14, 11.53], [651.2, -2.76, 0.96, "Si 4.16", 2.22, 10.62], [693.2, null, null, null, 2.32, 10.21]]}}, "the_hardest_collision": {"about": "The step with the greatest force on the projectile, before anything had left. Its potential energy counts from the slab at rest and the projectile far away, and is a single point in each method on r²SCAN's structures. ", "fs": 31.1, "depth_Å": 1.43, "nearest_atom": "Si", "distance_Å": 1.48, "r²SCAN_force_eV_per_Å": 44.8, "the_projectile's_kinetic_energy_eV": 9.84, "potential_energy_eV": {"r²SCAN": 17.9, "r²SCAN+rVV10": 17.71, "PBEsol": 16.87, "RPBE": 18.39}, "the_methods'_spread": "1.52 eV, which is 4% of the impact's energy", "potential_energy_in_tests_eV": {"r²SCAN with a cutoff of 600 eV": 17.87}}, "starting_structure": {"about": "36 atoms at and beneath the first contact, relaxed in r²SCAN. All places are in Cartesian Å, with x and y from the aim, and z from the host's top. The line of flight crosses x = y = 0 at z = -0.01.", "cell": [[10.872, 10.872, 0.0], [-10.872, 10.872, 0.0], [0.0, 0.0, 25.9]], "r²SCAN_gap_on_these_k-points_eV": 0.43, "atoms": ["Si -3.27 0.42 0.00", "Si 2.17 -5.02 0.00", "Si 3.07 -0.48 -0.01", "Si 4.63 -2.05 -0.70", "Si -0.80 3.39 -0.71", "Si 0.61 -3.46 -0.71", "Si -4.83 1.98 -0.71", "Si -1.60 1.33 -1.43", "Si 3.83 -4.11 -1.43", "Si -4.18 -1.24 -1.43", "Si 1.26 4.20 -1.44", "Si 1.42 -1.40 -1.45", "Si 3.99 1.17 -1.45", "Si -1.45 -4.27 -1.45", "Si -4.01 4.04 -1.45", "Si -2.81 -2.75 -2.67", "Si -0.09 -0.04 -2.67", "Si 2.62 2.69 -2.68", "Si 2.63 -2.76 -2.98", "Si -2.80 2.68 -2.98", "Si 5.35 -0.04 -2.98", "Si -0.09 5.40 -2.98", "Si -0.09 -5.47 -2.98", "Si -5.53 -0.04 -2.98", "Si 1.25 1.34 -4.08", "Si -1.43 -1.42 -4.08", "Si 3.97 -1.37 -4.31", "Si -1.47 4.06 -4.31", "Si 1.29 -4.13 -4.31", "Si -4.15 1.30 -4.31", "Si 2.57 0.02 -5.55", "Si -0.07 2.66 -5.55", "Si -0.11 -2.74 -5.55", "Si -2.75 -0.09 -5.55", "Si -1.43 1.30 -6.90", "Si 1.25 -1.37 -6.91"]}, "notes_on_the_results": {"doubts": ["The run reached its limit of time at 702 fs, so more might yet have happened."]}, "run_times": ["r²SCAN relaxation in VASP (176 atoms): 1,310 s on 32 vCPUs (Intel Xeon).", "single points of a free atom or molecule in VASP, in several spin states (r²SCAN), 3 runs (1 atoms): 32 to 36 s each on 16 vCPUs (AMD EPYC, Intel Xeon).", "a leg of a r²SCAN trajectory in VASP, 7 runs (177 atoms): 4,928 to 8,218 s each on 32 vCPUs (AMD EPYC, Intel Xeon).", "single points in VASP (r²SCAN, r²SCAN+rVV10, PBEsol, RPBE), 2 runs (176 to 177 atoms): 286 to 516 s each on 32 vCPUs (AMD EPYC).", "single points of a free atom or molecule in VASP, in several spin states (r²SCAN, r²SCAN+rVV10, PBEsol, RPBE) (1 atoms): 54 s on 16 vCPUs (AMD EPYC).", "r²SCAN single point in VASP, with Bader's charges by critic2 (176 atoms): 283 s on 32 vCPUs (AMD EPYC).", "single point in VASP (r²SCAN), 2 runs (176 to 177 atoms): 277 to 477 s each on 32 vCPUs (AMD EPYC)."]}